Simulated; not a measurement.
{"series": "added HF, on GaN(10-10), with one F on each top Ga and one H on each top N", "what_changes": "the coverage", "about": "These values are gathered from the members' own records, and the series may have further members that aren't given here. A pair of members is compared in the methods that have both. The methods disagree on it if two put it in opposite orders, each by more than any stated margin, and it's otherwise too close to tell if one is within that margin. Signs are counted likewise. A percentage is null where the mean size is within the margin. Agreement between methods doesn't show that they're right.", "quantities": [{"quantity": "the mean energy of HF(g) → HF(surface, split or whole), in eV", "methods_and_checks": ["r²SCAN+rVV10, on the lowest structures that a search on learned potentials and DFT's relaxations found. A mean or a change counts from the starting surface. RPBE, rev-vdW-DF2 and HSE06 are single points on the r²SCAN+rVV10 structures and lattice, and of those only rev-vdW-DF2 has dispersion. The cell keeps the untreated lattice, so a modified layer can be strained. Energies have no zero-point, thermal or spin–orbit terms, and none is a barrier. These values haven't been checked against measurements."], "members": [{"member": "1.0 per nm², or 1/6 for each (1×1) cell of the unreconstructed face", "note": "The added atoms lie on the surface, and break none of its back bonds. Still whole: 1 of the 1 HF.", "r²SCAN+rVV10": -0.62, "RPBE": -0.18, "rev-vdW-DF2": -0.5, "HSE06": -0.41}, {"member": "2.0 per nm², or 1/3 for each (1×1) cell of the unreconstructed face", "note": "Back bonds broken in the cell: 3 (1 of them to the starting surface's bridging OH, NHₓ or F). Added atoms that lie beneath a neighbour, other than H on N, O or a halogen: 0. Atoms other than H, N, O, S and halogens that lie over 1.2 Å from the starting places that they best match: 1 Ga (up to 3.0 Å; 1 lifted by over 1.5 Å, and at most 1.8). Still whole: 0 of the 2 HF. New bonds among the surface's own atoms: 1 Ga–N.", "r²SCAN+rVV10": -0.73, "RPBE": -0.29, "rev-vdW-DF2": -0.59, "HSE06": -0.49}, {"member": "4.1 per nm², or 2/3 for each (1×1) cell of the unreconstructed face", "note": "Back bonds broken in the cell: 4 (2 of them to the starting surface's bridging OH, NHₓ or F). Added atoms that lie beneath a neighbour, other than H on N, O or a halogen: 2. Atoms other than H, N, O, S and halogens that lie over 1.2 Å from the starting places that they best match: 1 Ga (up to 2.5 Å; 1 lifted by over 1.5 Å, and at most 2.4). Still whole: 0 of the 4 HF. Formed, and still on the surface: 1 NH₃ (1 bonded to an atom of the surface).", "r²SCAN+rVV10": -0.97, "RPBE": -0.5, "rev-vdW-DF2": -0.79, "HSE06": -0.72}, {"member": "6.1 per nm², or 1 for each (1×1) cell of the unreconstructed face", "note": "Back bonds broken in the cell: 5 (3 of them to the starting surface's bridging OH, NHₓ or F). Added atoms that lie beneath a neighbour, other than H on N, O or a halogen: 0. Atoms other than H, N, O, S and halogens that lie over 1.2 Å from the starting places that they best match: 1 Ga (up to 2.9 Å; 1 lifted by over 1.5 Å, and at most 2.7). Still whole: 1 of the 6 HF. Formed, and still on the surface: 1 NH₄⁺.", "r²SCAN+rVV10": -0.97, "RPBE": -0.55, "rev-vdW-DF2": -0.82, "HSE06": -0.75}, {"member": "8.1 per nm², or 4/3 for each (1×1) cell of the unreconstructed face", "note": "Back bonds broken in the cell: 8 (4 of them to the starting surface's bridging OH, NHₓ or F). Added atoms that lie beneath a neighbour, other than H on N, O or a halogen: 0. Atoms other than H, N, O, S and halogens that lie over 1.2 Å from the starting places that they best match: 2 Ga (up to 2.9 Å; 2 lifted by over 1.5 Å, and at most 2.7). Still whole: 0 of the 8 HF. Formed, and still on the surface: 2 NH₃ (2 bonded to an atom of the surface).", "r²SCAN+rVV10": -1.03, "RPBE": -0.6, "rev-vdW-DF2": -0.85, "HSE06": -0.8}], "agreement": {"margin": 0.03, "all methods": {"on_each_member's_sign": {"agree": 5, "disagree": 0}, "on_each_pair's_order": {"agree": 8, "disagree": 0, "too_close_to_tell": 2}}, "RPBE against r²SCAN+rVV10": {"on_each_member's_sign": {"agree": 5, "disagree": 0}, "on_each_pair's_order": {"agree": 9, "disagree": 0, "too_close_to_tell": 1}, "mean_difference": 0.44, "mean_absolute_difference_as_percent_of_the_mean_size": 50.9, "mean_absolute_difference_in_changes_between_members_as_percent_of_their_mean_size": 10.4}, "rev-vdW-DF2 against r²SCAN+rVV10": {"on_each_member's_sign": {"agree": 5, "disagree": 0}, "on_each_pair's_order": {"agree": 8, "disagree": 0, "too_close_to_tell": 2}, "mean_difference": 0.154, "mean_absolute_difference_as_percent_of_the_mean_size": 17.8, "mean_absolute_difference_in_changes_between_members_as_percent_of_their_mean_size": 15.1}, "HSE06 against r²SCAN+rVV10": {"on_each_member's_sign": {"agree": 5, "disagree": 0}, "on_each_pair's_order": {"agree": 9, "disagree": 0, "too_close_to_tell": 1}, "mean_difference": 0.23, "mean_absolute_difference_as_percent_of_the_mean_size": 26.6, "mean_absolute_difference_in_changes_between_members_as_percent_of_their_mean_size": 9.4}}}, {"quantity": "the rise of the vacuum level over the slab's inside, in eV", "methods_and_checks": [{"for": ["1.0 per nm², or 1/6 for each (1×1) cell of the unreconstructed face"], "about": "r²SCAN+rVV10, on the lowest structures that a search on learned potentials and DFT's relaxations found. A mean or a change counts from the starting surface. RPBE, rev-vdW-DF2 and HSE06 are single points on the r²SCAN+rVV10 structures and lattice, and of those only rev-vdW-DF2 has dispersion. The cell keeps the untreated lattice, so a modified layer can be strained. Energies have no zero-point, thermal or spin–orbit terms, and none is a barrier. These values haven't been checked against measurements."}, {"for": ["2.0 per nm², or 1/3 for each (1×1) cell of the unreconstructed face", "4.1 per nm², or 2/3 for each (1×1) cell of the unreconstructed face", "6.1 per nm², or 1 for each (1×1) cell of the unreconstructed face", "8.1 per nm², or 4/3 for each (1×1) cell of the unreconstructed face"], "about": "r²SCAN+rVV10, on the lowest structures that a search on learned potentials and DFT's relaxations found. A mean or a change counts from the starting surface. RPBE, rev-vdW-DF2 and HSE06 are single points on the r²SCAN+rVV10 structures and lattice, and of those only rev-vdW-DF2 has dispersion. The cell keeps the untreated lattice, so a modified layer can be strained. Energies have no zero-point, thermal or spin–orbit terms, and none is a barrier. These values haven't been checked against measurements. A rebuilt layer's shift of levels depends on the structure that its search ended in, which all the methods share. In 76 such layers a second search moved it by a mean 22% (0.24 eV) in r²SCAN+rVV10, and by up to 2 eV, with a change of sign. It moved 78 plain overlayers' shifts by a mean 4%, and seven of those by 0.05 to 0.5 eV."}], "members": [{"member": "1.0 per nm², or 1/6 for each (1×1) cell of the unreconstructed face", "r²SCAN+rVV10": 0.07, "RPBE": 0.07, "rev-vdW-DF2": 0.06, "HSE06": 0.07}, {"member": "2.0 per nm², or 1/3 for each (1×1) cell of the unreconstructed face", "r²SCAN+rVV10": 0.5, "RPBE": 0.49, "rev-vdW-DF2": 0.48, "HSE06": 0.52}, {"member": "4.1 per nm², or 2/3 for each (1×1) cell of the unreconstructed face", "r²SCAN+rVV10": -0.33, "RPBE": -0.31, "rev-vdW-DF2": -0.32, "HSE06": -0.32}, {"member": "6.1 per nm², or 1 for each (1×1) cell of the unreconstructed face", "r²SCAN+rVV10": -0.93, "RPBE": -0.9, "rev-vdW-DF2": -0.91, "HSE06": -0.93}, {"member": "8.1 per nm², or 4/3 for each (1×1) cell of the unreconstructed face", "r²SCAN+rVV10": -1.18, "RPBE": -1.13, "rev-vdW-DF2": -1.15, "HSE06": -1.18}], "agreement": {"margin": 0.03, "all methods": {"on_each_member's_sign": {"agree": 5, "disagree": 0}, "on_each_pair's_order": {"agree": 10, "disagree": 0}}, "RPBE against r²SCAN+rVV10": {"on_each_member's_sign": {"agree": 5, "disagree": 0}, "on_each_pair's_order": {"agree": 10, "disagree": 0}, "mean_difference": 0.018, "mean_absolute_difference_as_percent_of_the_mean_size": 3.7, "mean_absolute_difference_in_changes_between_members_as_percent_of_their_mean_size": 3.4}, "rev-vdW-DF2 against r²SCAN+rVV10": {"on_each_member's_sign": {"agree": 5, "disagree": 0}, "on_each_pair's_order": {"agree": 10, "disagree": 0}, "mean_difference": 0.006, "mean_absolute_difference_as_percent_of_the_mean_size": 3.0, "mean_absolute_difference_in_changes_between_members_as_percent_of_their_mean_size": 3.0}, "HSE06 against r²SCAN+rVV10": {"on_each_member's_sign": {"agree": 5, "disagree": 0}, "on_each_pair's_order": {"agree": 10, "disagree": 0}, "mean_difference": 0.006, "mean_absolute_difference_as_percent_of_the_mean_size": 1.0, "mean_absolute_difference_in_changes_between_members_as_percent_of_their_mean_size": 1.1}}}, {"quantity": "the energy to take off GaF₃(g), in eV", "methods_and_checks": ["r²SCAN+rVV10. Each value is one local removal from the lowest structure that a search found, with ligands from within 5 Å. What stays behind was only relaxed, so a value is an upper bound, and can jump by several eV between members with the atom that was within reach and how well its hole heals. All the methods share those structures, so their agreement doesn't make such a jump a trend in etching. None has been checked against a measurement. RPBE, rev-vdW-DF2 and HSE06 are single points on the r²SCAN+rVV10 structures and lattice, and of those only rev-vdW-DF2 has dispersion. The cell keeps the untreated lattice, so a modified layer can be strained. Energies have no zero-point, thermal or spin–orbit terms, and none is a barrier."], "members": [{"member": "1.0 per nm², or 1/6 for each (1×1) cell of the unreconstructed face", "note": "Bonds cut: 3 Ga–N, 1 F–H and 1 Ga–F. It had 1 of its 3 ligands, and took 2 from other atoms.", "r²SCAN+rVV10": 4.41, "RPBE": 2.75, "rev-vdW-DF2": 3.87, "HSE06": 3.72}, {"member": "2.0 per nm², or 1/3 for each (1×1) cell of the unreconstructed face", "note": "Bonds cut: 1 Ga–N. It had 3 of its 3 ligands already.", "r²SCAN+rVV10": 2.89, "RPBE": 1.45, "rev-vdW-DF2": 2.46, "HSE06": 2.17}, {"member": "4.1 per nm², or 2/3 for each (1×1) cell of the unreconstructed face", "note": "Bonds cut: 1 Ga–N and 2 Ga–F. It had 3 of its 3 ligands already. With the rest in its lowest known form it would be 2.79 eV in r²SCAN+rVV10.", "r²SCAN+rVV10": 3.35, "RPBE": 1.65, "rev-vdW-DF2": 2.76, "HSE06": 2.61}, {"member": "6.1 per nm², or 1 for each (1×1) cell of the unreconstructed face", "note": "Bonds cut: 3 Ga–F and 1 F–H. It had 3 of its 3 ligands, but by the net change it left 1 of those behind, and took 1 from other atoms.", "r²SCAN+rVV10": 2.82, "RPBE": 1.64, "rev-vdW-DF2": 2.36, "HSE06": 2.26}, {"member": "8.1 per nm², or 4/3 for each (1×1) cell of the unreconstructed face", "note": "Bonds cut: 1 Ga–F and 1 Ga–N. It had 3 of its 3 ligands already.", "r²SCAN+rVV10": 2.92, "RPBE": 1.84, "rev-vdW-DF2": 2.52, "HSE06": 2.37}], "agreement": {"margin": 0.03, "all methods": {"on_each_member's_sign": {"agree": 5, "disagree": 0}, "on_each_pair's_order": {"agree": 6, "disagree": 2, "too_close_to_tell": 2}}, "RPBE against r²SCAN+rVV10": {"on_each_member's_sign": {"agree": 5, "disagree": 0}, "on_each_pair's_order": {"agree": 6, "disagree": 2, "too_close_to_tell": 2}, "mean_difference": -1.41, "mean_absolute_difference_as_percent_of_the_mean_size": 43.1, "mean_absolute_difference_in_changes_between_members_as_percent_of_their_mean_size": 47.3}, "rev-vdW-DF2 against r²SCAN+rVV10": {"on_each_member's_sign": {"agree": 5, "disagree": 0}, "on_each_pair's_order": {"agree": 9, "disagree": 0, "too_close_to_tell": 1}, "mean_difference": -0.484, "mean_absolute_difference_as_percent_of_the_mean_size": 14.8, "mean_absolute_difference_in_changes_between_members_as_percent_of_their_mean_size": 13.5}, "HSE06 against r²SCAN+rVV10": {"on_each_member's_sign": {"agree": 5, "disagree": 0}, "on_each_pair's_order": {"agree": 8, "disagree": 1, "too_close_to_tell": 1}, "mean_difference": -0.652, "mean_absolute_difference_as_percent_of_the_mean_size": 19.9, "mean_absolute_difference_in_changes_between_members_as_percent_of_their_mean_size": 14.8}}}, {"quantity": "the energy to take off NH₃(g), in eV", "methods_and_checks": ["r²SCAN+rVV10. Each value is one local removal from the lowest structure that a search found, with ligands from within 5 Å. What stays behind was only relaxed, so a value is an upper bound, and can jump by several eV between members with the atom that was within reach and how well its hole heals. All the methods share those structures, so their agreement doesn't make such a jump a trend in etching. None has been checked against a measurement. RPBE, rev-vdW-DF2 and HSE06 are single points on the r²SCAN+rVV10 structures and lattice, and of those only rev-vdW-DF2 has dispersion. The cell keeps the untreated lattice, so a modified layer can be strained. Energies have no zero-point, thermal or spin–orbit terms, and none is a barrier."], "members": [{"member": "1.0 per nm², or 1/6 for each (1×1) cell of the unreconstructed face", "note": "Bonds cut: 3 Ga–N, 1 N–H and 1 F–H. It had 1 of its 3 ligands, and took 2 from other atoms.", "r²SCAN+rVV10": 2.77, "RPBE": 1.95, "rev-vdW-DF2": 2.59, "HSE06": 2.58}, {"member": "2.0 per nm², or 1/3 for each (1×1) cell of the unreconstructed face", "note": "Bonds cut: 2 Ga–N and 1 N–H. It had 2 of its 3 ligands, and took 1 from other atoms.", "r²SCAN+rVV10": 2.92, "RPBE": 1.84, "rev-vdW-DF2": 2.62, "HSE06": 2.57}, {"member": "6.1 per nm², or 1 for each (1×1) cell of the unreconstructed face", "note": "Bonds cut: 1 N–H. It had 3 of its 3 ligands already. With the rest in its lowest known form it would be 1.90 eV in r²SCAN+rVV10.", "r²SCAN+rVV10": 2.05, "RPBE": 1.62, "rev-vdW-DF2": 1.93, "HSE06": 1.89}, {"member": "8.1 per nm², or 4/3 for each (1×1) cell of the unreconstructed face", "note": "Bonds cut: 1 Ga–N. It had 3 of its 3 ligands already.", "r²SCAN+rVV10": 1.84, "RPBE": 1.51, "rev-vdW-DF2": 1.79, "HSE06": 1.71}], "agreement": {"margin": 0.03, "all methods": {"on_each_member's_sign": {"agree": 4, "disagree": 0}, "on_each_pair's_order": {"agree": 5, "disagree": 1}}, "RPBE against r²SCAN+rVV10": {"on_each_member's_sign": {"agree": 4, "disagree": 0}, "on_each_pair's_order": {"agree": 5, "disagree": 1}, "mean_difference": -0.665, "mean_absolute_difference_as_percent_of_the_mean_size": 27.8, "mean_absolute_difference_in_changes_between_members_as_percent_of_their_mean_size": 66.7}, "rev-vdW-DF2 against r²SCAN+rVV10": {"on_each_member's_sign": {"agree": 4, "disagree": 0}, "on_each_pair's_order": {"agree": 5, "disagree": 0, "too_close_to_tell": 1}, "mean_difference": -0.162, "mean_absolute_difference_as_percent_of_the_mean_size": 6.8, "mean_absolute_difference_in_changes_between_members_as_percent_of_their_mean_size": 20.5}, "HSE06 against r²SCAN+rVV10": {"on_each_member's_sign": {"agree": 4, "disagree": 0}, "on_each_pair's_order": {"agree": 5, "disagree": 0, "too_close_to_tell": 1}, "mean_difference": -0.208, "mean_absolute_difference_as_percent_of_the_mean_size": 8.7, "mean_absolute_difference_in_changes_between_members_as_percent_of_their_mean_size": 17.4}}}]}